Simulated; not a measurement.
{"series": "Pairs of N on a site of P with a defect on a site of In in zinc-blende InP, at the charge -1", "what_changes": "the partner", "about": "These values are gathered from the members' own records, and the series may have further members that aren't given here. A pair of members is compared in the methods that have both. The methods disagree on it if two put it in opposite orders, each by more than any stated margin, and it's otherwise too close to tell if one is within that margin. Signs are counted likewise. A percentage is null where the mean size is within the margin. Agreement between methods doesn't show that they're right.", "quantities": [{"quantity": "the relaxation volume with the Fermi level tied to the valence band's edge, in Å³", "methods_and_checks": ["Plane-wave PAW DFT, from supercells' stresses, with each method on its own lattice. Against measurements, and as a share of their mean size, HSE06 missed the volumes of 12 dopants in Si, Ge, GaAs and diamond by 20% on average, the pressure shifts of 16 levels in Si, Ge, GaAs and InP by 19%, and the traceless dipoles of 6 defects in Si and diamond by 26%, with every clear sign right. Most of those levels' shifts are largely the band's own. No other host was checked, and so no oxide or nitride."], "members": [{"member": "Be on a site of In", "note": "In the search this pair lay above its separated parts at every Fermi level, so it isn't bound, and would last only while they can't move.", "HSE06": -51.0, "DD-r²SCAN": -49.8, "r²SCAN": -50.6}, {"member": "Mg on a site of In", "HSE06": -29.8, "DD-r²SCAN": -29.3, "r²SCAN": -29.8}], "agreement": {"margin": 0.7, "all methods": {"on_each_member's_sign": {"agree": 2, "disagree": 0}, "on_each_pair's_order": {"agree": 1, "disagree": 0}}, "DD-r²SCAN against HSE06": {"on_each_member's_sign": {"agree": 2, "disagree": 0}, "on_each_pair's_order": {"agree": 1, "disagree": 0}, "mean_difference": 0.85, "mean_absolute_difference_as_percent_of_the_mean_size": 2.1, "mean_absolute_difference_in_changes_between_members_as_percent_of_their_mean_size": 3.3}, "r²SCAN against HSE06": {"on_each_member's_sign": {"agree": 2, "disagree": 0}, "on_each_pair's_order": {"agree": 1, "disagree": 0}, "mean_difference": 0.2, "mean_absolute_difference_as_percent_of_the_mean_size": 0.5, "mean_absolute_difference_in_changes_between_members_as_percent_of_their_mean_size": 1.9}}}]}